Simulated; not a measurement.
{"step": "SiCl2F* → SiCl2* + F*", "face": "NiSi₂(111)", "method": "r²SCAN+rVV10 single points in two plane-wave PAW programs, our DFT code and VASP 6.6.1 (at 600 eV, mostly on its GW or hard potentials, with real-space projectors and from a rough start in RPBE), on a saddle and the minima on its two sides, as rev-vdW-DF2 made them from a learned potential's path. They share the slab of 108 atoms, the k-mesh and the smearing. Both values are without spin, so that they can be compared. rev-vdW-DF2 found no moment at the saddle, though r²SCAN may have a lower, magnetic state. The minima needn't be the lowest states of the reactants and products, and a star marks what is adsorbed. This tests the programs, and says nothing of the functional's own error.", "bonded": {"before": "Si to 1 Ni and 1 Si", "top": "F to 1 Si; Si to 1 Ni and 2 Si", "after": "F to 1 Si; Si to 1 Ni and 1 Si"}, "top_above_the_minimum_before_it_eV": {"our DFT code": 0.481, "VASP": 0.489, "difference": "0.008 eV, 1.6% of their mean size"}, "top_above_the_minimum_after_it_eV": {"our DFT code": 0.686, "VASP": 0.696, "difference": "0.010 eV, 1.4% of their mean size"}, "run_times": ["r²SCAN+rVV10 single point on a slab in our DFT code, with a search for lower electronic states, 3 runs (112 atoms): 160 to 216 s each on 16 vCPUs (AMD EPYC, Intel Xeon)."]}